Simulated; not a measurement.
{"formula": "CdTh(PO4)2", "space_group": "P-1", "property": "Bader charges", "method": {"name": "r²SCAN, with Bader's analysis of the density", "program": "our DFT code", "known_error": "In our tests on over 100 crystals, our DFT code's and VASP's mean charges of an element differed by 0.01 e in the median, and by about 0.3 e at most, in perchlorates, where our DFT code's match a calculation with all the electrons."}, "notes": ["A Bader charge is not an oxidation state: in a salt it's usually smaller, and in an alloy it also counts how the atoms share the space.", "Our own script averages the atoms' charges, and gives any maximum of the density on a bond between two like atoms of a non-metal or metalloid to those atoms.", "The values leave out spin–orbit coupling.", "The remaining notes are on the crystal's structure and ground state.", "The gap in r²SCAN is typically 20 to 30% too narrow, by our tests."], "structure": {"cell": {"a": 6.392, "b": 6.603, "c": 6.961, "alpha": 88.61, "beta": 86.3, "gamma": 75.59}, "sites": [["Cd", "2i", 0.0934, 0.2147, 0.1594], ["Th", "2i", 0.3797, 0.2757, 0.6763], ["P", "2i", 0.1212, 0.697, 0.3398], ["P", "2i", 0.3884, 0.8075, 0.8308], ["O", "2i", 0.0145, 0.5984, 0.1856], ["O", "2i", 0.0638, 0.2319, 0.5047], ["O", "2i", 0.2152, 0.0092, 0.8828], ["O", "2i", 0.2283, 0.8705, 0.2654], ["O", "2i", 0.2745, 0.6332, 0.8032], ["O", "2i", 0.3183, 0.5363, 0.4161], ["O", "2i", 0.4328, 0.2596, 0.027], ["O", "2i", 0.4943, 0.8739, 0.64]], "relaxed_in": "r²SCAN", "starting_structure": "a guess, made by putting other elements into another crystal's structure, and relaxing or resizing it with learned potentials"}, "values": {"mean_charges_e": {"Cd": 1.48, "Th": 2.94, "P": 3.87, "O": -1.52}, "mean_basin_volumes_Å3": {"Cd": 13.9, "Th": 16.5, "P": 2.7, "O": 13.3}}, "ground_state": {"method": "r²SCAN", "program": "our DFT code", "energy_above_hull_meV_per_atom": 0, "magnetic_order": "none"}, "run_times": {"this_property": ["Our DFT code, r²SCAN single point with Bader charges (24 atoms, 144 k-points): 30 s on 16 vCPUs (Intel Xeon)."]}}